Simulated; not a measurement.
{"series": "O at the Σ7 (321)[-111] symmetric tilt boundary of bcc metals", "what_changes": "the host", "about": "These values are gathered from the members' own records, and the series may have further members that aren't given here. A pair of members is compared in the methods that have both. The methods disagree on it if two put it in opposite orders, each by more than any stated margin, and it's otherwise too close to tell if one is within that margin. Signs are counted likewise. A percentage is null where the mean size is within the margin. Agreement between methods doesn't show that they're right.", "quantities": [{"quantity": "segregation energy, in eV: the guest's lowest form at the boundary less its lowest in the bulk, so negative where it's bound", "methods_and_checks": ["r²SCAN relaxations, from a learned potential's search, with the other methods as single points on those structures, scaled to their own lattices. They're at 0 K, with one guest in a small periodic cell. In our tests on 14 cases in metals, twice the area moved the lowest segregation energy by 0.04 eV on average (6% of the mean size, and at most 0.20 eV), and the change in the work of separation by 0.05 eV on average (5% of the mean size, and at most 0.39 eV). Harder searches on other potentials found a form over 0.05 eV lower, in the bulk or at the boundary, in none of 40 random cases, and on the faces in 1 of 40. This sort missed its lab check, of segregation energies in metals. Differences between guests' enthalpies in one metal were off by 0.43 eV, or 139% of their measured size. The median of three of our higher-energy boundaries stood for a polycrystal. Ours is the lowest site's energy at 0 K, while a measurement is made hot, and averages over many sites."], "members": [{"member": "Mo", "r²SCAN": -2.42, "PBEsol": -2.36, "RPBE": -2.23}, {"member": "W", "r²SCAN": -3.05, "PBEsol": -2.93, "RPBE": -2.84}], "agreement": {"margin": 0.05, "all methods": {"on_each_member's_sign": {"agree": 2, "disagree": 0}, "on_each_pair's_order": {"agree": 1, "disagree": 0}}, "PBEsol against r²SCAN": {"on_each_member's_sign": {"agree": 2, "disagree": 0}, "on_each_pair's_order": {"agree": 1, "disagree": 0}, "mean_difference": 0.09, "mean_absolute_difference_as_percent_of_the_mean_size": 3.3, "mean_absolute_difference_in_changes_between_members_as_percent_of_their_mean_size": 9.5}, "RPBE against r²SCAN": {"on_each_member's_sign": {"agree": 2, "disagree": 0}, "on_each_pair's_order": {"agree": 1, "disagree": 0}, "mean_difference": 0.2, "mean_absolute_difference_as_percent_of_the_mean_size": 7.3, "mean_absolute_difference_in_changes_between_members_as_percent_of_their_mean_size": 3.2}}}, {"quantity": "change in the ideal work of separation, in eV for each guest, when the boundary is parted into two free faces, with the guest in its lowest form on or just under either face", "methods_and_checks": ["r²SCAN relaxations, from a learned potential's search, with the other methods as single points on those structures, scaled to their own lattices. They're at 0 K, with one guest in a small periodic cell. In our tests on 14 cases in metals, twice the area moved the lowest segregation energy by 0.04 eV on average (6% of the mean size, and at most 0.20 eV), and the change in the work of separation by 0.05 eV on average (5% of the mean size, and at most 0.39 eV). Harder searches on other potentials found a form over 0.05 eV lower, in the bulk or at the boundary, in none of 40 random cases, and on the faces in 1 of 40. This sort passed its lab check, of the sign of a guest's effect on cohesion in metals. Most of those measurements are loose, and the size of the change is unchecked."], "members": [{"member": "Mo", "r²SCAN": -1.76, "PBEsol": -1.69, "RPBE": -1.98}, {"member": "W", "r²SCAN": -2.46, "PBEsol": -2.31, "RPBE": -2.6}], "agreement": {"margin": 0.05, "all methods": {"on_each_member's_sign": {"agree": 2, "disagree": 0}, "on_each_pair's_order": {"agree": 1, "disagree": 0}}, "PBEsol against r²SCAN": {"on_each_member's_sign": {"agree": 2, "disagree": 0}, "on_each_pair's_order": {"agree": 1, "disagree": 0}, "mean_difference": 0.11, "mean_absolute_difference_as_percent_of_the_mean_size": 5.2, "mean_absolute_difference_in_changes_between_members_as_percent_of_their_mean_size": 11.4}, "RPBE against r²SCAN": {"on_each_member's_sign": {"agree": 2, "disagree": 0}, "on_each_pair's_order": {"agree": 1, "disagree": 0}, "mean_difference": -0.18, "mean_absolute_difference_as_percent_of_the_mean_size": 8.5, "mean_absolute_difference_in_changes_between_members_as_percent_of_their_mean_size": 11.4}}}]}